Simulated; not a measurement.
{"formula": "HfPtSi2", "space_group": "Cmcm", "property": "Bader charges", "method": {"name": "r²SCAN, with Bader's analysis of the density", "program": "our DFT code", "known_error": "In our tests on over 100 crystals, our DFT code's and VASP's mean charges of an element differed by 0.01 e in the median, and by about 0.3 e at most, in perchlorates, where our DFT code's match a calculation with all the electrons."}, "notes": ["Sites are numbered by element in the order of the structure's list, and are given only where an element's atoms differ by 0.05 e or more.", "A Bader charge is not an oxidation state: in a salt it's usually smaller, and in an alloy it also counts how the atoms share the space.", "Our own script averages the atoms' charges, and gives any maximum of the density on a bond between two like atoms of a non-metal or metalloid to those atoms.", "Electrons between the atoms, as in an electride, count as an atom's unless the density has a maximum there.", "The values leave out spin–orbit coupling."], "caution": "The crystal's structure or ground state is in some doubt; see the notes after the results.", "values": {"mean_charges_e": {"Hf": 1.63, "Pt": -2.41, "Si": 0.39}, "charges_of_unlike_sites_e": {"Si1": -0.58, "Si2": 1.36}, "mean_basin_volumes_Å3": {"Hf": 14.2, "Pt": 25.0, "Si": 12.7}}, "structure": {"cell": {"a": 3.705, "b": 17.895, "c": 3.894}, "sites": [["Hf", "4c", 0, 0.0795, 0.25], ["Pt", "4c", 0, 0.3335, 0.25], ["Si", "4c", 0, 0.4642, 0.25], ["Si", "4c", 0, 0.7467, 0.25]], "relaxed_in": "r²SCAN", "starting_structure": "a guess, made by putting other elements into a known structure and scaling its cell"}, "ground_state": {"method": "r²SCAN", "program": "our DFT code", "energy_above_hull_meV_per_atom": 94, "magnetic_order": "none"}, "notes_on_the_results": {"notes": ["The remaining notes are on the crystal's structure and ground state.", "The crystal's relaxation moved far from the starting structure."]}, "run_times": {"this_property": ["Our DFT code, r²SCAN single point with Bader charges (8 atoms, 720 k-points): 25 s on 4 vCPUs (AMD EPYC)."]}}